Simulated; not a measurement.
{"film": "amorphous In–Ga oxide (In:Ga = 1:5)", "defect": "one added O", "series": "Added O atoms in amorphous In–Ga oxide (In:Ga = 1:5), from site to site", "method": "Plane-wave PAW DFT in our DFT code, at the one k-point (¼, ¼, ¼) and at the film's own fixed lattice. r²SCAN found the structures, with the middle of a smooth cutoff at 330 eV in the searches and then at 540 eV. HSE06, DD-PBE0 and HISS are single points at those structures, at 510 eV. DD-PBE0 has 1/ε∞ = 0.298 of exact exchange, by the film's calculated ε∞, and HISS is a double range-separated hybrid. An even number of electrons was relaxed without spin, and then tested for a lower magnetic state in r²SCAN, but in the hybrids only at a peroxide's saddles with a narrow gap. \"HSE06, relaxed\" is no single point, but has each structure converged again in HSE06. At each charge DFT relaxed starting structures about the site. Where a first round of those gave a form of the wanted sort, with an even number of electrons, a learned potential proposed more. The lowest form of that sort was taken, which needn't be the lowest in the cell. Where hops were searched, it then settled, step by step, into any lower minimum that it reaches with its charge kept, either over less than 0.2 eV or, if that minimum is no hop away, by a way no higher than its lowest hop. The film wasn't annealed about it. At −2 the added O is an oxide ion like the rest, and is taken to be the one that is left over when all O are matched to the perfect film's sites by the least movement. At 0 two O are bonded, as a peroxide. The first starts lay within about 3.5 Å of the chosen O, and were followed wherever they relaxed to. The charge −1, which has one hole within 4.2 Å of the added O, was searched from their forms. A single hole counts as trapped if two atoms have at least 0.45 of its spin in r²SCAN, by Hirshfeld's moments. r²SCAN tends to spread a hole, and to distort the film too little about it. It may find none where a hybrid would, and the hybrids' single points may bind one too weakly. That, or a missed form, would make the correlation energy U too low. So a hole was also relaxed in HSE06 directly, with the metals pushed back from one O near the defect, and the spin set there. It began from r²SCAN's lowest minimum, or from the form with no hole, and r²SCAN's starts may include its result. In \"HSE06, relaxed\", levels and comparisons between sites take the lower of the two forms, unless that hole went over 4.2 Å away. Where it's over 0.1 eV the lower, those comparisons leave out the other methods' values that involve this charge, as a film's means always do. They leave out those values in every method where HSE06's hole didn't stay at the defect, and r²SCAN's lies over 0.2 eV above one that spread or went elsewhere. A hop moves the defect by over 1.5 Å, or changes which anions are bonded to each other. It keeps its charge all the way, and in r²SCAN has a barrier back of at least 0.15 eV. Ways on which the charge leaves for a band weren't aimed at, and don't count. An oxide ion often moves by pushing on the next, so any O within 3 Å of it may make that move. But where the spare's own place moves no more than 1.5 Å, it's called a rearrangement, and isn't ranked among the ion's hops. A peroxide's paths were searched without spin, so a lower one on which its two holes part would be missed. A hop's barrier is r²SCAN's highest saddle over the start, with no zero-point energy or correction for images. Where it has several, those within 0.1 eV of that one were tested too, and some lower ones, as where its prefactor is large. So was every saddle at which a peroxide's bond is over 1.6 Å long, or shared with a third O, as the hybrids raise those. Its rate adds the waiting time over any of them that lengthens the wait by a quarter or more in some method. An untested one may still be the slowest. A rate is along that one way, and counts no time in any minimum but the start. A hop's end may fall further. A single hop may be undone, so these aren't the activation energies of diffusion. Climbing-image nudged elastic bands (NEBs) ran towards the likeliest neighbouring minima. A saddle was sought at each hump, and any that converged was relaxed down both sides, until saddles, or NEBs with no hump, joined the two ends, or a few rounds had run. The lowest hops found are given, with each sort of end in turn. Rates are from harmonic transition-state theory with quantum modes and no thermal expansion, times Skodje and Truhlar's tunnelling factor for a parabolic barrier. A prefactor is one saddle's rate divided by exp(−barrier/kT), so it includes the zero-point energy, which the barrier leaves out. Every method's rate has r²SCAN's prefactor, in which any other mode within 15 cm⁻¹ of zero counts as 15. The modes are the whole cell's, at the lower cutoff. Structures and charges are r²SCAN's. A way that was still unjoined after a few rounds of NEBs was dropped, unless those put it under every joined hop, in which case more were run. In, Ga and Zn count as bonded to O, F or N within 2.65, 2.35 and 2.5 Å, and to Cl within 0.35 more. Two anions are bonded within 2.1 Å, or 2.3 with Cl. A metal's count of O leaves out an added O₂. Its bond to O is broken or made if it passes that length by 0.15 Å on both sides.", "film's_making": "The film is modelled by 8 cubic, periodic and stoichiometric cells of 180 atoms, with no surface and no hydrogen of their own. A learned potential cooled each from a melt, at 10 K/ps from 1,900 to 700 K, at no pressure. r²SCAN relaxed the cells to zero pressure, though a cube keeps a shear stress of about 1 GPa, and aged them: it put a vacancy (neutral, and +2) or a proton at each O, or a hydride beside each metal atom, relaxed, undid that and relaxed again, and kept any form that was over 0.04 eV lower with no O–O or metal–metal bond. A wider search can still find lower ones. A sputtered or ALD film isn't made so, and its structure may differ.", "known_errors": "At 14 sites of seven such defects in two compositions, r²SCAN's search was repeated with about twice the starts and paths. Two, of F and Cl in an O's place, found lower starts and hadn't ended. Of the others' 14 lowest barriers, eight stayed within 0.05 eV, and six fell, by 3 to 23%, so a lower hop is often missed. Converged again in cells four times as large, in r²SCAN at the lower cutoff, 13 barriers moved by 0.06 eV (root mean square; 4% of their mean), and one of them by about 20%. Another, which moves 26 atoms, didn't converge there. At the same structures, 94 r²SCAN barriers, none of them O₂'s, differed in VASP by 0.05 eV (root mean square; 4% of their mean), and the oxide ion's by 9%. Against the RPA at the same structures, 131 barriers of F, Cl, N₂ and the oxide ion differed by 8% in r²SCAN, 4% in HSE06, 5% in DD-PBE0 and 14% in HISS (root mean squares, over their mean of 1.3 eV). But 31 of a peroxide were on average 5% under the RPA's in r²SCAN, and 28% over it in HSE06, 33% in DD-PBE0 and 55% in HISS. These defects' prefactors weren't tested, and nor was the harmonic approximation.", "lab_check": "We know of no measured barrier or rate that is surely this defect's, so these values are unchecked.", "cell": {"atoms": "In12 Ga60 O108", "side_Å": 12.96, "film's_density_g/cm³": 5.5}, "site": "cell 5, site 147, an O that was chosen at random, apart from its cell's others", "charges": [{"charge": "−2", "start": {"it_is": "an oxide ion", "its_anions": [{"atom": "O", "its_metals_(and_how_many_O_each_has)": "Ga at 1.84 Å (4 O), In at 2.06 Å (5 O), In at 2.08 Å (5 O)", "Bader_charge_e": -1.28}]}, "other_charges'_lowest_forms,_with_electrons_at_the_conduction_edge": {"0": {"away_Å": 5.3, "over_this_start,_with_that_move_but_no_barrier_eV": {"r²SCAN": 2.75, "HSE06": 3.12, "DD-PBE0": 4.14, "HISS": 3.98}}, "−1": {"away_Å": 2.9, "over_this_start,_with_that_move_but_no_barrier_eV": {"r²SCAN": 1.41, "HSE06": 1.81, "DD-PBE0": 2.33, "HISS": 2.33, "HSE06, relaxed": 1.86}}}, "search": "43 relaxations at neighbouring places, 27 NEBs and 30 saddles, some of which may be the same", "hops": [{"hop": "the spare oxide ion moves on", "the_spare's_place_moves,_whichever_O_takes_it,_by_Å": 8.41, "saddles_on_the_way": 5, "film's_change": {"furthest_move": "O by 1.94 Å", "move_over_0.5_Å": "6 O and 1 In", "bonds_broken": "2 In–O and 5 Ga–O", "bonds_made": "2 In–O and 5 Ga–O"}, "saddle": {"its_unstable_mode_moves_most": "O", "moving_O's_metals": "Ga at 1.77 Å (4 O), Ga at 1.81 Å (4 O)", "atoms_within_3.5_Å_of_the_moving_O_xyz": "O 0.00 0.00 0.00; Ga -0.09 1.71 0.48; Ga -0.42 -1.72 -0.35; Ga 1.67 -1.07 1.38; O 1.46 -1.98 -0.34; O 0.47 -0.26 2.70; O -1.63 -2.24 1.02; O 1.27 2.67 -0.48; O -1.71 2.54 0.21; O 0.67 2.26 2.06; O -1.81 -0.71 -2.54; O 0.03 1.78 -2.94", "imaginary_wavenumber_cm⁻¹": 100}, "end": {"it_is": "an oxide ion", "its_anions": [{"atom": "O", "its_metals_(and_how_many_O_each_has)": "Ga at 1.82 Å (4 O), Ga at 1.83 Å (5 O), In at 2.09 Å (6 O)", "Bader_charge_e": -1.28}]}, "end_over_the_start_eV": {"r²SCAN": 0.48, "HSE06": 0.56, "DD-PBE0": 0.6, "HISS": 0.71, "HSE06, relaxed": 0.55}, "barrier_eV": {"r²SCAN": 0.8, "HSE06": 0.88, "DD-PBE0": 0.91, "HISS": 1.0, "HSE06, relaxed": 0.87}, "barrier's_range_across_methods": {"eV": 0.2, "percent_of_their_mean": 22}, "zero-point_change_eV": -0.05, "other_saddles_that_slow_it": [{"over_r²SCAN's_highest_eV": {"r²SCAN": -0.02, "HSE06": 0.01, "DD-PBE0": 0.03, "HISS": 0.09}, "imaginary_wavenumber_cm⁻¹": 89, "zero-point_change_eV": -0.07, "prefactor_THz": {"100 °C": 180.0, "250 °C": 140.0, "400 °C": 120.0}}], "rates": {"100 °C": {"prefactor_THz": 33.0, "log10_of_the_rate_per_second": {"r²SCAN": 2.7, "HSE06": 1.6, "DD-PBE0": 1.0, "HISS": -0.5, "HSE06, relaxed": 1.7}, "range_in_decades": 3.2}, "250 °C": {"prefactor_THz": 28.0, "log10_of_the_rate_per_second": {"r²SCAN": 5.7, "HSE06": 4.9, "DD-PBE0": 4.5, "HISS": 3.5, "HSE06, relaxed": 5.0}, "range_in_decades": 2.2}, "400 °C": {"prefactor_THz": 26.0, "log10_of_the_rate_per_second": {"r²SCAN": 7.4, "HSE06": 6.7, "DD-PBE0": 6.5, "HISS": 5.7, "HSE06, relaxed": 6.8}, "range_in_decades": 1.7}}, "notes": ["Its rates count the other saddle given too, while the barrier and the prefactor beside them are those of r²SCAN's highest alone. A height over it is from single points at both saddles, as the search left them, with spin tested only at a narrow gap. Relaxed HSE06 takes HSE06's."]}, {"hop": "the spare oxide ion moves on", "the_spare's_place_moves,_whichever_O_takes_it,_by_Å": 4.28, "saddles_on_the_way": 3, "film's_change": {"furthest_move": "O by 1.81 Å", "move_over_0.5_Å": "11 O, 2 In and 3 Ga", "bonds_broken": "2 In–O and 7 Ga–O", "bonds_made": "4 In–O and 10 Ga–O"}, "saddle": {"its_unstable_mode_moves_most": "O", "moving_O's_metals": "Ga at 1.81 Å (4 O), In at 2.10 Å (5 O), In at 2.29 Å (5 O)", "atoms_within_3.5_Å_of_the_moving_O_xyz": "O 0.00 0.00 0.00; Ga 0.39 0.37 1.72; In 0.06 1.70 -1.23; In 0.83 -1.56 -1.46; O -1.13 -0.84 -1.92; Ga -2.34 -0.81 -0.48; O 2.44 1.01 -0.22; O -1.72 -1.81 1.05; O -1.49 2.47 -0.07; O 1.88 -0.62 2.23; O 1.08 -2.85 0.13; O -0.98 0.21 2.94; O 0.82 2.18 2.08; Ga -0.62 -3.27 0.76; O 1.47 1.53 -2.74; Ga 3.32 -0.28 0.99; O -3.41 0.67 -0.18", "imaginary_wavenumber_cm⁻¹": 64}, "end": {"it_is": "an oxide ion", "its_anions": [{"atom": "O", "its_metals_(and_how_many_O_each_has)": "Ga at 1.83 Å (5 O), Ga at 1.89 Å (5 O), In at 2.07 Å (6 O)", "Bader_charge_e": -1.28}]}, "end_over_the_start_eV": {"r²SCAN": 0.36, "HSE06": 0.33, "DD-PBE0": 0.29, "HISS": 0.25, "HSE06, relaxed": 0.31}, "barrier_eV": {"r²SCAN": 0.93, "HSE06": 0.91, "DD-PBE0": 0.9, "HISS": 0.93, "HSE06, relaxed": 0.9}, "barrier's_range_across_methods": {"eV": 0.03, "percent_of_their_mean": 3}, "zero-point_change_eV": 0.01, "rates": {"100 °C": {"prefactor_THz": 9.4, "log10_of_the_rate_per_second": {"r²SCAN": 0.4, "HSE06": 0.7, "DD-PBE0": 0.8, "HISS": 0.4, "HSE06, relaxed": 0.8}, "range_in_decades": 0.4}, "250 °C": {"prefactor_THz": 11.0, "log10_of_the_rate_per_second": {"r²SCAN": 4.1, "HSE06": 4.3, "DD-PBE0": 4.4, "HISS": 4.1, "HSE06, relaxed": 4.3}, "range_in_decades": 0.3}, "400 °C": {"prefactor_THz": 12.0, "log10_of_the_rate_per_second": {"r²SCAN": 6.1, "HSE06": 6.3, "DD-PBE0": 6.3, "HISS": 6.1, "HSE06, relaxed": 6.3}, "range_in_decades": 0.2}}, "notes": ["Much of the cell rearranges on the way, so its barrier and prefactor may depend strongly on the cell's size."]}], "barriers_of_the_other_hops_that_were_found,_in_r²SCAN_at_the_lower_cutoff_eV": [0.99, 1.11, 1.26, 1.61, 2.06]}, {"charge": "0", "start": {"it_is": "a peroxide ion", "bonds": ["O–O at 1.459 Å"], "its_anions": [{"atom": "O", "its_metals_(and_how_many_O_each_has)": "Ga at 1.87 Å (4 O), Ga at 2.12 Å (5 O)", "Bader_charge_e": -0.75}, {"atom": "O", "its_metals_(and_how_many_O_each_has)": "Ga at 1.89 Å (4 O)", "Bader_charge_e": -0.67}]}, "other_charges'_lowest_forms,_with_electrons_at_the_conduction_edge": {"−1": {"away_Å": 7.3, "over_this_start,_with_that_move_but_no_barrier_eV": {"r²SCAN": -1.35, "HSE06": -1.32, "DD-PBE0": -1.81, "HISS": -1.65}}, "−2": {"away_Å": 5.3, "over_this_start,_with_that_move_but_no_barrier_eV": {"r²SCAN": -2.75, "HSE06": -3.12, "DD-PBE0": -4.14, "HISS": -3.98}}}, "search": "36 relaxations at neighbouring places, 22 NEBs and 24 saddles, some of which may be the same", "hops": [{"hop": "the O–O bond passes to another pair of O", "saddles_on_the_way": 3, "film's_change": {"furthest_move": "O by 2.41 Å", "move_over_0.5_Å": "3 O, 1 Ga and 1 In", "bonds_broken": "2 Ga–O", "bonds_made": "1 In–O and 3 Ga–O"}, "saddle": {"its_unstable_mode_moves_most": "O", "bonds": ["O–O at 1.846 Å", "O–O at 1.925 Å"], "its_anions": [{"atom": "O", "its_metals_(and_how_many_O_each_has)": "Ga at 1.89 Å (4 O), Ga at 2.09 Å (6 O), Ga at 2.18 Å (5 O), Ga at 2.28 Å (5 O)", "Bader_charge_e": -1.07}, {"atom": "O", "its_metals_(and_how_many_O_each_has)": "Ga at 1.89 Å (5 O), Ga at 2.02 Å (6 O)", "Bader_charge_e": -0.67}, {"atom": "O", "its_metals_(and_how_many_O_each_has)": "Ga at 1.88 Å (4 O), Ga at 2.07 Å (5 O), Ga at 2.22 Å (5 O)", "Bader_charge_e": -1.09}], "moving_O's_metals": "Ga at 1.89 Å (5 O), Ga at 2.02 Å (6 O)", "atoms_within_3.5_Å_of_the_moving_O_xyz": "O 0.00 0.00 0.00; O -0.67 -1.47 0.90; Ga 1.46 -0.79 -0.89; O 0.97 1.19 -1.16; Ga -1.25 0.45 1.53; O -2.49 0.92 0.15; O 0.44 0.19 2.66; O 1.95 -1.85 0.60; O 0.46 -1.74 -2.13; Ga 1.04 -1.59 2.25; Ga -0.38 1.80 -2.32; O 1.10 2.55 1.20; Ga -1.36 -2.71 -0.35; O -1.64 0.49 -2.73; O -2.31 -1.79 -1.59; Ga -3.28 -0.45 -0.78", "imaginary_wavenumber_cm⁻¹": 339}, "end": {"it_is": "a peroxide ion", "bonds": ["O–O at 1.466 Å"], "its_anions": [{"atom": "O", "its_metals_(and_how_many_O_each_has)": "Ga at 1.93 Å (5 O), Ga at 2.03 Å (5 O)", "Bader_charge_e": -0.7}, {"atom": "O", "its_metals_(and_how_many_O_each_has)": "Ga at 1.98 Å (5 O), Ga at 2.21 Å (5 O), Ga at 2.30 Å (5 O)", "Bader_charge_e": -0.76}]}, "end_over_the_start_eV": {"r²SCAN": 0.27, "HSE06": 0.34, "DD-PBE0": 0.36, "HISS": 0.43}, "barrier_eV": {"r²SCAN": 1.02, "HSE06": 1.43, "DD-PBE0": 1.55, "HISS": 1.81}, "barrier's_range_across_methods": {"eV": 0.79, "percent_of_their_mean": 54}, "zero-point_change_eV": -0.05, "rates": {"100 °C": {"prefactor_THz": 15.0, "log10_of_the_rate_per_second": {"r²SCAN": -0.6, "HSE06": -6.2, "DD-PBE0": -7.8, "HISS": -11.2}, "range_in_decades": 10.6}, "250 °C": {"prefactor_THz": 12.0, "log10_of_the_rate_per_second": {"r²SCAN": 3.2, "HSE06": -0.7, "DD-PBE0": -1.9, "HISS": -4.3}, "range_in_decades": 7.6}, "400 °C": {"prefactor_THz": 10.0, "log10_of_the_rate_per_second": {"r²SCAN": 5.4, "HSE06": 2.3, "DD-PBE0": 1.4, "HISS": -0.5}, "range_in_decades": 5.9}}}], "barriers_of_the_other_hops_that_were_found,_in_r²SCAN_at_the_lower_cutoff_eV": [1.09, 1.16, 1.22, 2.23, 2.38], "notes": ["In r²SCAN, HSE06, DD-PBE0 and HISS, another charge's lowest form lies under the top of every hop that was found, so it may sooner change its charge in a film that has free electrons. Doing so in place may take more.", "At the start, relaxing in HSE06 led to another structure, with a move of 0.7 Å, so that has no value."]}], "note_on_the_runs": "A run of rough relaxations has up to four, with the time of all and the steps of the longest.", "run_times": ["rough r²SCAN relaxations of a search, in our DFT code, 21 runs (181 atoms): 208 to 2,414 s each on 4 vCPUs (AMD EPYC, Intel Xeon).", "rough r²SCAN bands, with their saddles and descents, in our DFT code, 49 runs (181 atoms): 234 to 4,369 s each on 4 vCPUs (AMD EPYC, Intel Xeon).", "r²SCAN saddle search and single point, in our DFT code, 3 runs (181 atoms): 198 to 394 s each on 8 vCPUs (AMD EPYC, Intel Xeon).", "single points in HSE06, DD-PBE0, HISS, with the search for lower states, in our DFT code, 6 runs (181 atoms): 39 to 68 s each on one H100.", "HSE06 saddle search and single point, in our DFT code, 3 runs (181 atoms): 29 to 42 s each on one H100.", "r²SCAN relaxation and single point, in our DFT code, 3 runs (181 atoms): 191 to 454 s each on 8 vCPUs (AMD EPYC, Intel Xeon).", "HSE06 relaxation and single point, in our DFT code, 3 runs (181 atoms): 21 to 23 s each on one H100.", "the whole cell's rough r²SCAN force constants, by finite differences, in our DFT code, 6 runs (181 atoms): 202 to 260 s each on one H100.", "single points in r²SCAN, HSE06, DD-PBE0, HISS, with the search for lower states, in our DFT code, 2 runs (181 atoms): 44 to 46 s each on one H100."]}